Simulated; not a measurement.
{"reaction": "Ru(C2H5)Cp(CO) + SiH2Cl2 → Ru(SiH2Cl)(C2H5)CpCl(CO)", "what": "Oxidative addition in the gas: the metal inserts into the Si–Cl bond of SiH2Cl2.", "abbreviations": {"Cp": "cyclopentadienyl, C5H5"}, "about": "One reaction of two uncharged molecules in the gas. The first is a precursor for atomic layer or chemical vapour deposition, a fragment of one or the product of its earlier exchanges, and the other a co-reactant, etchant, by-product or radical that it may meet. Such reactions run where doses overlap, and are only analogues of those on a surface. The reaction was listed by rule, so the same pair may react faster in another way, and its molecules may never have been made. Each is taken as a monomer, though some, such as BH3 and many of Al's, dimerise. Formulas show which atoms are joined, and no multiple bonds.", "method": {"program": "PySCF 2.15.1, in Gaussian basis sets with density fitting. Elements beyond Kr have scalar-relativistic core potentials, and lighter ones no relativity.", "search": "The learned potential OrbMol-v2 searched each molecule's shapes, conformers and spins. It sought the path from random guesses with the bonds half made, and by drawing the free molecules together, and followed each saddle down on both sides. Isomers of one complex are taken to interconvert freely.", "structures": "The lowest few forms of each molecule and the lowest path's saddles were relaxed in ωB97X-D3(BJ), in def2-TZVP with def2-SVP on C and H. So were that path's intermediates, and the reactants' complex and the deepest one where the potential binds them by over 34 kJ/mol, in one whole spin. That functional also gave the harmonic vibrations (by finite differences), the dipoles, the Mayer bond orders and the Hirshfeld charges, whose free atoms are spherical, spin-restricted Hartree–Fock ones.", "energies": "Single points on those structures in def2-TZVPD, with no counterpoise correction. ωB97M-V is the main method, and each molecule has the spin that is lowest in it. Open shells are unrestricted, and so is a singlet saddle, pair's complex or molecule with a partly filled d shell, where ωB97X-D3(BJ) finds that lower. Those states were tested for stability only in that functional, from which the others start. The d⁰ molecules of Cr, Ru and Os were tested too, unless a doubt says otherwise, but are taken as open shells only where all four functionals prefer that by 8 kJ/mol or more, since exact exchange favours it. Other singlet molecules are restricted and untested. r²SCAN has no exact exchange, and usually puts barriers too low. Spin–orbit coupling is left out, but for the levels of free O, OH and halogen atoms, which are from separate first-order PBE0 runs in our DFT code.", "thermal_terms": "Ideal gases at 1 bar, of rigid rotors with unscaled harmonic vibrations, each in one conformer. The entropy of modes under about 100 cm⁻¹ is damped by Grimme's formula. All the methods share these terms.", "rates": "Transition-state theory from the free reactants over each saddle, with Eckart's tunnelling. That is in series with their meeting, as hard spheres 5 Å across, and with the products' parting, by detailed balance with such a meeting (or for a single product, with its falling apart at kT/h). They're forward rates, in the limit of high pressure, with any complex in a steady state. An error of 10 kJ/mol changes one eightfold at 300 °C. The shared entropies' error can be tenfold too, and isn't in the spread."}, "known_errors": ["Against measurements on small molecules, ωB97M-V missed three of our five marks. Its reaction enthalpies are off by 7 kJ/mol on average (8%) in 27 cases with no transition metal, which passed, and by 20 (24%) in 14 with one, which missed. Its 16 rates of abstraction are off threefold on average, which passed. Its 12 other rates are off twentyfold, and their changes between like cases by 106%, which missed. The worst are its only two of transition metals: Ti(NMe2)4 with NH3 is ten million times too slow, for no known reason, and Fe(CO)4 with H2, which changes spin, 20,000 times too fast. Its 20 activation energies are off by 7 kJ/mol (42%), which missed. In that order CCSD(T), which lacks that Ti case, is off by 6%, 16%, elevenfold, eightfold and 21%. Four more cases have no calculated rate. Nearly all the rates are of silanes and germanes, and none is of Mo, W, Ru, Rh or Ir, nor of an exchange between centres, a silylation, an addition to an oxo or a transfer of O.", "In 47 random cases with a rate, most of them small, a separate search from other random starts gave one over ten times higher in 1 (2%), by 300,000 times, and over ten times lower in 2.", "DFT refines only the potential's lowest saddle for a stage, unless that fails. "], "molecules": {"Ru(C2H5)Cp(CO)": {"spin": "singlet", "charges_e": ["Ru +0.29"], "dipole_D": 2.5, "symmetry_number": 1}, "SiH2Cl2": {"spin": "singlet", "reacting_bonds": ["Si–Cl 2.04 Å, order 1.18"], "charges_e": ["Si +0.35"], "dipole_D": 1.23, "symmetry_number": 2}, "Ru(SiH2Cl)(C2H5)CpCl(CO)": {"spin": "singlet", "reacting_bonds": ["Ru–Si 2.40 Å, order 0.70", "Ru–Cl 2.39 Å, order 0.71"], "charges_e": ["Ru +0.34"], "dipole_D": 5.4, "symmetry_number": 1}}, "the_parted_bond_in_the_product": "Si–Cl 2.49 Å, order 0.40", "reaction_enthalpy_at_298_K_kJ_mol": {"ωB97M-V": -37.3, "PW6B95-D3(BJ)": -40.4, "PBE0-D3(BJ)": -43.4, "r²SCAN-D4": -44.7, "range": "7.4 kJ/mol, 18% of their mean size", "signs": "agree"}, "of_which_zero_point_kJ_mol": 11.8, "reaction_entropy_at_298_K_J_mol_K": -184.7, "ωB97M-V_reaction_free_energy_at_1_bar_kJ_mol": {"100 °C": 32.0, "200 °C": 50.7, "300 °C": 69.2, "400 °C": 87.6}, "paths": [{"whole_spin": "singlet", "tries": 208, "path": "The lowest found. A lower one may exist.", "stages": [{"saddle_between": "the reactants' complex and the product, by descents on the potential, whose saddle is like this one", "imaginary_mode_cm-1": "77i", "enthalpy_over_the_free_reactants_at_298_K_kJ_mol": {"ωB97M-V": 14.2, "PW6B95-D3(BJ)": 10.5, "PBE0-D3(BJ)": 8.0, "r²SCAN-D4": 6.7, "range": "7.5 kJ/mol, 76% of their mean size", "signs": "agree"}, "of_which_zero_point_kJ_mol": 8.2, "entropy_at_298_K_J_mol_K": -188.2, "parting": ["Si–Cl 2.14 Å, order 0.87"], "forming": ["Ru–Si 2.70 Å, order 0.35", "Ru–Cl 2.42 Å, order 0.51"], "charge_on_the_first_reactants_atoms_e": 0.1, "structure_Å": "Ru 0.00 0.00 0.00; C -0.37 0.83 -1.92; H -0.27 -0.02 -2.62; H 0.44 1.53 -2.17; C -1.72 1.51 -2.12; H -1.84 2.39 -1.46; H -1.84 1.88 -3.16; H -2.57 0.84 -1.91; C -0.12 -1.88 1.23; H 0.72 -2.31 1.77; C -1.03 -0.91 1.72; H -1.02 -0.46 2.71; C -1.97 -0.61 0.66; H -2.82 0.07 0.73; C -1.66 -1.47 -0.44; H -2.18 -1.48 -1.40; C -0.51 -2.21 -0.12; H 0.01 -2.92 -0.77; C -0.02 1.77 0.52; O -0.14 2.87 0.84; Cl 2.26 -0.22 -0.83; Si 2.39 0.35 1.22; H 1.79 -0.23 2.43; H 2.48 1.82 1.22; Cl 4.36 -0.29 1.52"}], "lowest_complexes_found": [{"what": "the reactants' complex", "enthalpy_over_the_free_reactants_at_298_K_kJ_mol": {"ωB97M-V": -114.2, "PW6B95-D3(BJ)": -107.4, "PBE0-D3(BJ)": -120.7, "r²SCAN-D4": -121.3, "range": "13.9 kJ/mol, 12% of their mean size", "signs": "agree"}, "entropy_at_298_K_J_mol_K": -180.6, "parting": ["Si–Cl 2.08 Å, order 1.08"], "forming": ["Ru–Si 2.31 Å, order 0.85", "Ru–Cl 3.60 Å, order 0.04"], "other_bonds_between_the_two": ["Ru–H 1.60 Å, order 0.61"], "charge_on_the_first_reactants_atoms_e": 0.22}]}], "rates": {"°C": [100, 200, 300, 400], "log10_rate_constant_cm3_per_molecule_and_s": {"ωB97M-V": [-18.3, -17.7, -17.3, -17.0], "PW6B95-D3(BJ)": [-17.8, -17.3, -17.0, -16.7], "PBE0-D3(BJ)": [-17.4, -17.0, -16.8, -16.5], "r²SCAN-D4": [-17.2, -16.9, -16.6, -16.4], "range": [1.1, 0.8, 0.7, 0.6]}, "ωB97M-V_log10_chance_per_collision": [-8.7, -8.2, -7.8, -7.6], "ωB97M-V_limited_at_300_°C_by": "a saddle", "ωB97M-V_tunnelling_factor_at_the_highest_saddle": [1.0, 1.0, 1.0, 1.0]}, "doubts": ["A single product has to lose its energy in collisions, so at a reactor's low pressure the rate can be far lower, or the product may fall apart in another way.", "Some of these results are doubtful; see the notes after them."], "notes_on_the_results": {"doubts": ["On the potential the singlet saddle's descent towards the products stops in a strained form, about 23 kJ/mol over them. The way between the two wasn't sought, so the barrier may be higher.", "In the product the parted bond is only 0.45 Å longer than it was, so some of it remains, as a bridge or as in a σ complex."]}, "run_times": ["search over shapes, conformers and spins, with the learned potential OrbMol-v2, 2 runs (5 to 20 atoms): 13 to 138 s each on 4 vCPUs (AMD EPYC, Intel Xeon).", "ωB97X-D3(BJ) relaxations and vibrations, and single points in four functionals, in PySCF (20 atoms): 1,433 s on 8 vCPUs (AMD EPYC).", "ωB97X-D3(BJ) relaxations and vibrations, and single points in four functionals, in PySCF (5 atoms): 66 s on 4 vCPUs (AMD EPYC).", "search over shapes, conformers and spins, with the learned potential OrbMol-v2 (25 atoms): 148 s on 16 vCPUs (AMD EPYC).", "ωB97X-D3(BJ) relaxations and vibrations, and single points in four functionals, in PySCF (25 atoms): 4,367 s on 16 vCPUs (AMD EPYC).", "search for a reaction's path, with the learned potential OrbMol-v2, 2 runs (25 atoms): 997 to 1,027 s each on 16 vCPUs (AMD EPYC).", "ωB97X-D3(BJ) saddle search and vibrations, and single points in four functionals, in PySCF (25 atoms): 2,694 s on 16 vCPUs (AMD EPYC).", "ωB97X-D3(BJ) relaxation of a complex, its vibrations, and single points in four functionals, in PySCF (25 atoms): 3,664 s on 16 vCPUs (AMD EPYC)."]}